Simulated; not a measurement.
{"property": "nucleation of a metal on a surface: a small cluster, flat against heaped", "metal": "Pt", "atoms": 3, "substrate": "Ag(111)", "series": ["Pt clusters on Ag(111), by the number of atoms", "Clusters of 3 atoms on Ag(111), by the metal", "Clusters of 3 Pt atoms, by the substrate"], "slab": "The slab was cut from the bulk crystal, and its lowest 32 atoms are held. Its cell has 64 atoms.", "method": "Plane-wave PAW DFT, with a dipole correction, a 3×3 k-mesh and 0.15 eV of Gaussian smearing, from which the energies are extrapolated to none. r²SCAN+rVV10 (cutoff 570 eV) chose the structures. RPBE (420 eV) and PBEsol (420 eV) relaxed those again wherever they give a value, with no wider search. Each of these has its own lattice constant. In the DFT code each final energy had a search for lower electronic states with collinear spins, which doesn't try every magnetic order. There is no spin–orbit, zero-point or thermal term, and no vibrations were calculated. The free atom is in each method's lowest state, which needn't be the real atom's.", "search": "The learned potentials PET-MAD-S v1.6.0 and PET-OMat-S v1.0.0 (with D3) relaxed 200 random, grown and altered starts, and any that split or came within 4.3 Å of its periodic image was dropped. r²SCAN+rVV10 at 450 eV on a 2×2 k-mesh shifted off Γ began to relax 13 of their low structures, and went on with 8, of which 4 had the full settings. A potential also chose some of the relaxations' steps, but every structure here ends on DFT's own forces (at most 0.06 eV/Å, or 0.08 in the other relaxed methods).", "definitions": "A cluster is heaped if an atom sits on top of others, or stands over 1.2 Å above one and clearly further from the slab, so an upright one counts. Any other is called flat, and can be tilted, puckered or even three-dimensional. Either may be a saddle. One under which a bond of the slab has parted counts apart, as reacted. Reactions, alloying and defects weren't searched for. But for their difference, the energies are of the lower of flat and heaped, and a positive binding is a gain.", "known_errors": "This method missed our own marks against measurements. In r²SCAN+rVV10, dimers' binding on metals had a median error of 47% (0.09 eV; always guessing the measured median gives 34%), too strong in 6 of 14, with the right sign in 10 of 11 changes over 0.1 eV. Lone atoms' binding, nearly all on metals, had a median error of 26% (0.53 eV; always guessing the measured median gives 15%), too strong in 21 of 26, with the right sign in 48 of 62 changes over 0.1 eV. Whether the flat cluster of six is the lower gave the observed wetting in 50 of 59 pairs, and wrongly said 'wets' in 9 and 'does not wet' in 0, while guessing that metals alone are wetted gets 50. No nitride, silica or passivated face was among these. A search of twice the effort from another seed, on 25 random pairs of this sort, ended over 0.1 eV lower for 8 of 129 structures and as much higher for 1 (by at most 1.2 eV, or 11% of that one's binding against free atoms). It found 6 forms that the first hadn't, and missed 3. With a denser mesh (and a metal one layer thicker) or a wider sheet, the binding per atom of 12 clusters of four against free atoms moved by at most 0.09 eV (2%). Heaped less flat moved by at most 0.11 eV (10% of its mean size), but for one case whose new search missed the lowest heap, by 2.0 eV.", "doubts": ["Some of these results are doubtful; see the notes after them."], "energies_eV": {"heaped less flat, for the whole cluster (positive if flat is lower)": {"r²SCAN+rVV10": 1.38, "RPBE": 0.96, "PBEsol": 1.26}, "binding per atom, against lone adatoms": {"r²SCAN+rVV10": 0.6, "RPBE": 0.48, "PBEsol": 0.61}, "binding of the last atom, against a lone adatom": {"r²SCAN+rVV10": 1.08, "RPBE": 0.9, "PBEsol": 1.11}, "energy per atom over the bulk metal": {"r²SCAN+rVV10": 1.47, "RPBE": 1.16, "PBEsol": 1.56}, "binding per atom, against free atoms": {"r²SCAN+rVV10": 4.64, "RPBE": 3.67, "PBEsol": 4.86}}, "agreement_on_the_sign": {"heaped less flat, for the whole cluster (positive if flat is lower)": "all 3 methods agree", "binding per atom, against lone adatoms": "all 3 methods agree"}, "structures_in_r²SCAN+rVV10": {"surface_cell_ang": [[11.53, 0.0], [5.77, 9.99]], "flat": {"shape": "a line", "raised_atoms": 0, "distances_between_neighbours_ang": [2.54, 2.54], "each_atom's_nearest_in_the_slab_ang": ["Ag 2.63, Ag 2.66, Ag 2.83", "Ag 2.63, Ag 2.64, Ag 2.86, Ag 2.88", "Ag 2.64, Ag 2.66, Ag 2.87"], "heights_over_the_clean_slab's_highest_atom_but_H_ang": [1.98, 1.86, 2.01], "largest_move_of_a_slab_atom_but_H_ang": 0.33, "bader_charge_e": -0.99, "atoms'_Hirshfeld_moments_muB": [0.0, 0.0, 0.0], "moment_of_the_cell_muB": 0.0, "work_function_eV": 4.95, "binding_within_the_cluster_lifted_off_and_frozen_eV": 5.88, "binding_of_that_frozen_cluster_to_the_slab_eV": 8.04, "distance_to_its_periodic_image_ang": 7.2, "atoms_from_its_middle_ang": ["Pt -2.33 1.00 0.03", "Pt 0.01 0.03 -0.09", "Pt 2.32 -1.02 0.06"], "nearest_slab_atoms_ang": ["Ag -2.93 2.60 -1.96", "Ag -1.51 -0.13 -2.23", "Ag 2.97 -2.58 -1.97", "Ag 1.57 0.11 -2.22", "Ag -4.30 0.03 -1.76", "Ag -0.09 2.40 -1.68", "Ag 4.32 -0.02 -1.73", "Ag 0.12 -2.39 -1.65"]}, "heaped": {"shape": "planar", "raised_atoms": 1, "distances_between_neighbours_ang": [2.46, 2.46, 2.63], "each_atom's_nearest_in_the_slab_ang": ["Ag 2.63, Ag 2.68, Ag 2.68", "Ag 2.63, Ag 2.68, Ag 2.68", "Ag 4.37"], "heights_over_the_clean_slab's_highest_atom_but_H_ang": [1.97, 1.97, 4.03], "largest_move_of_a_slab_atom_but_H_ang": 0.19, "bader_charge_e": -0.58, "atoms'_Hirshfeld_moments_muB": [0.4, 0.4, 0.3], "moment_of_the_cell_muB": 1.2, "work_function_eV": 4.9, "binding_within_the_cluster_lifted_off_and_frozen_eV": 7.25, "binding_of_that_frozen_cluster_to_the_slab_eV": 5.29, "distance_to_its_periodic_image_ang": 8.9, "atoms_from_its_middle_ang": ["Pt 1.32 -0.10 -0.69", "Pt -1.32 -0.09 -0.69", "Pt 0.00 0.19 1.37"], "nearest_slab_atoms_ang": ["Ag -1.47 1.64 -2.66", "Ag 1.46 1.64 -2.66", "Ag 0.00 -1.04 -2.82", "Ag 2.94 -0.97 -2.64", "Ag -2.94 -0.97 -2.63"]}}, "lone_adatom": {"binding_against_the_free_atom_eV": {"r²SCAN+rVV10": 4.04, "RPBE": 3.19, "PBEsol": 4.24}, "in_r²SCAN+rVV10": {"each_atom's_nearest_in_the_slab_ang": ["Ag 2.60, Ag 2.60, Ag 2.60"], "heights_over_the_clean_slab's_highest_atom_but_H_ang": [1.89], "largest_move_of_a_slab_atom_but_H_ang": 0.1, "bader_charge_e": -0.43, "atoms'_Hirshfeld_moments_muB": [0.0], "moment_of_the_cell_muB": 0.0, "work_function_eV": 4.66}}, "free_atom's_unpaired_electrons": {"r²SCAN+rVV10": 2.0, "RPBE": 2.0, "PBEsol": 2.0}, "bulk_metal_cohesive_energy_eV": {"r²SCAN+rVV10": 6.11, "RPBE": 4.83, "PBEsol": 6.41}, "clean_slab_in_r²SCAN+rVV10": {"work_function_eV": 4.53}, "other_runs": "Those of the lone adatom, the clean slab and the other references are in this pair's record of two atoms, and each smaller cluster's in its own.", "notes_on_the_results": {"doubts": ["The program questioned the state or energy of the free atom in PBEsol (fractionally_occupied_shell)."]}, "run_times": ["search for a cluster's structures on the learned potential PET-MAD-S v1.6.0 (67 atoms): 454 s on 8 vCPUs (AMD EPYC).", "search for a cluster's structures on the learned potential PET-OMat-S v1.0.0 (67 atoms): 301 s on 8 vCPUs (AMD EPYC).", "r²SCAN+rVV10 points of a first look at a cluster (first steps chosen on PET-MAD-S v1.6.0, corrected to them), in the DFT code, 7 runs (67 atoms): 139 to 198 s each on 8 vCPUs (AMD EPYC 9755, Intel Xeon).", "r²SCAN+rVV10 points of a first look at a cluster (first steps chosen on PET-OMat-S v1.0.0, corrected to them), in the DFT code, 6 runs (67 atoms): 128 to 184 s each on 8 vCPUs (AMD EPYC 9755, Intel Xeon).", "r²SCAN+rVV10 points that relax a cluster (first steps chosen on PET-OMat-S v1.0.0, corrected to them), in the DFT code, 2 runs (67 atoms): 176 to 232 s each on 8 vCPUs (AMD EPYC 9755).", "r²SCAN+rVV10 points that relax a cluster, with the search for lower states (first steps chosen on PET-MAD-S v1.6.0, corrected to them), in the DFT code, 2 runs (67 atoms): 1,451 to 1,957 s each on 16 vCPUs (AMD EPYC, Intel Xeon).", "r²SCAN+rVV10 points that relax a cluster, with the search for lower states (first steps chosen on PET-OMat-S v1.0.0, corrected to them), in the DFT code, 2 runs (67 atoms): 907 to 1,662 s each on 16 vCPUs (AMD EPYC, Intel Xeon).", "r²SCAN+rVV10 points that relax a cluster, with the search for lower states, in the DFT code (67 atoms): 3,902 s on 16 vCPUs (Intel Xeon 6975P-C).", "RPBE points that relax a cluster, with the search for lower states (first steps chosen on PET-MAD-S v1.6.0, corrected to them), in the DFT code, 2 runs (67 atoms): 579 to 602 s each on 16 vCPUs (Intel Xeon, Intel Xeon 6975P-C).", "PBEsol points that relax a cluster, with the search for lower states (first steps chosen on PET-MAD-S v1.6.0, corrected to them), in the DFT code, 2 runs (67 atoms): 715 to 1,004 s each on 16 vCPUs (AMD EPYC, Intel Xeon).", "r²SCAN+rVV10 single points of a cluster lifted off its slab, with the search for lower states, in the DFT code, 2 runs (3 atoms): 275 to 511 s each on 8 vCPUs (AMD EPYC 9755)."]}